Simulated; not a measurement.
{"material": "Fd-3m Si(100) on R-3m Ba₂NF(10-14)", "family": "junctions of semiconductors and insulators", "design": {"substrate": "Ba2NF", "film": "Si", "fit": 1}, "method": "One abrupt interface between two stoichiometric slabs in vacuum, at 0 K, with the film strained to the substrate. Indices are on the axes of each space group's standard setting. Each crystal was relaxed beforehand in r²SCAN+rVV10 in VASP. The learned potential PET-MAD ranked its faces and endings, and with D3 chose the arrangement, and but for magnetic metals and some other magnets set the film's thinning and inner displacements and each slab's far face, which DFT holds as they are. r²SCAN+rVV10 in our DFT code (PAW, 480 eV, dipole correction) relaxed up to 6 Å on each side of the interface, and the same atoms of each slab alone, for up to three pairs of endings. The values are those of the pair with the highest work of separation less the cost of its two cuts, which is the potential's less what the bare slabs gain in DFT. Band edges are those of the unstrained bulk crystals in HSE06, plus any spin–orbit shift from r²SCAN in VASP, lined up by the atoms' potentials in each slab's middle, and followed to the interface along any field there.", "check_against_measurements": {"summary": "The valence offsets were compared with published measurements on 103 pairs, whatever face was measured, and the conduction offsets on 40, many of them derived from measured gaps. They were 0.91 and 0.93 eV off (root mean square). Half of the valence offsets were within 0.38 eV, but 19 missed by over 1 eV, and the worst by 3.9 eV. Sorted afterwards, those with a face that is said to be made neutral by a partly filled plane, or with a warning of a field, did no better than predicting no change, and those with a gap of over 6 eV were about 1.2 eV off. The work and the dipole are unchecked. About a fifth of the library was added after this comparison: most of its magnets, ordered alloys and semimetals, every crystal of over 24 atoms, and those with Pr, Nd or a noble gas.", "properties": {"valence offset": {"bar": "missed, with a mean error in a change of 0.92 eV, against a bar of 0.35 and 1.76 for predicting no change", "least_change_taken_as_resolved": "0.95 eV"}, "conduction offset": {"bar": "missed, with a mean error in a change of 0.70 eV, against a bar of 0.35 and 1.42 for predicting no change", "least_change_taken_as_resolved": "0.95 eV"}}}, "known_limit": "Our DFT code often warns that a k-mesh, which is shifted off Γ, lacks the crystal's symmetry. For 107 bulk crystals with that warning, the HSE06 gaps were within 0.1 eV of VASP's. Its effect on the slabs is untested.", "warnings": ["Nothing tests how far the two crystals would react in time, or whether this interface could be grown. Other faces, endings or oxygen contents can give very different values."], "caution": "Some of these results are doubtful; see the notes after them.", "substrate": {"formula": "Ba2NF", "space_group": "R-3m", "lattice_lengths_A": [3.977, 3.977, 19.709], "face": "(10-14)", "cells_in_the_ending": 1, "outer_planes_before_relaxing": "Ba₂NF, Ba₂NF at 2.9 Å", "on_the_relaxed_bare_face": "each element's outermost atom lies at a depth of 0.0 Å for Ba, 0.2 Å for F and 0.4 Å for N", "hse06_gap_eV": 1.84, "r2scan_rvv10_gap_without_spin_orbit_coupling_eV": 1.1, "spin_orbit_coupling_included": true, "bare_ionisation_energy_eV": 2.83, "bare_electron_affinity_eV": 0.99}, "film": {"formula": "Si", "space_group": "Fd-3m", "lattice_lengths_A": [5.431, 5.431, 5.431], "face": "(100)", "cells_in_the_ending": 1, "outer_planes_before_relaxing": "Si, Si at 1.4 Å, Si at 2.7 Å", "note": "The lattice lengths are the unstrained crystal's, and the bare levels the strained film's.", "hse06_gap_eV": 1.12, "r2scan_rvv10_gap_without_spin_orbit_coupling_eV": 0.72, "spin_orbit_coupling_included": false, "bare_ionisation_energy_eV": 5.87, "bare_electron_affinity_eV": 4.75}, "fit": "2 cells of Si(100) on 1 of Ba₂NF(10-14), with [011] along [1-210], in 31.9 Å² and 70 atoms; the film is strained by +4.4% and +3.5% in the plane and −3.4% along its normal", "values": {"valence_offset_eV": 0.3, "conduction_offset_eV": -0.42, "work_of_separation_J_per_m2": 2.82, "shortest_distance_across_A": 1.71, "interface_dipole_eV": 3.34, "alignment": "straddling (type I), with the lower conduction edge in Si and the higher valence edge in Si"}, "standard_errors": {}, "definitions": {"valence_offset_eV": "The film's valence edge less the substrate's.", "conduction_offset_eV": "The film's conduction edge less the substrate's.", "work_of_separation_J_per_m2": "The energy to part the interface into two relaxed slabs, with the film still strained.", "shortest_distance_across_A": "The shortest distance between an atom of the substrate and one of the film.", "interface_dipole_eV": "How far joining raises the film's levels against the substrate's, from where a common vacuum level puts them."}, "search": ["the learned potential PET-MAD, with D3's dispersion, relaxed 32 placings, and has a work of separation of 2.75 J/m² for this one", "Ba₂NF ends, before relaxing and in one cell of its face, in Ba₂NF, Ba₂NF at 2.9 Å", "Si ends, before relaxing and in one cell of its face, in Si, Si at 1.4 Å, Si at 2.7 Å", "the far face of Si, away from the interface, is capped with hydrogen, which the count of atoms includes"], "other_endings": [], "bonding": "shortest distance across 1.71 Å (Si–N, the film's atom first); contacts within 1.17 times their covalent radii and 0.7 Å of both atoms' shortest: Si–N 3.1 per nm² at 1.71 Å, Si–Ba 18.8 per nm² at 3.40–3.68 Å", "structure": {"cell_A": [[3.977, 0.0, 0.0], [0.0, 8.015, 0.0], [0.0, 0.0, 57.6]], "symbols": "Ba N F Ba Ba N F Ba Ba N F Ba Ba N F Ba Ba N F Ba Ba N F Ba Ba N F Ba Ba N F Ba Si Si Si Si Si Si Si Si Si Si Si Si Si Si Si Si Si H H Si Si Si Si Si Si Si Si Si Si Si Si Si Si Si Si Si H H", "substrate_atoms": 32, "positions_from_the_learned_potential_A": [[0.0, 0.51, 6.62], [1.99, 2.2, 6.97], [2.0, 6.34, 6.81], [3.97, 4.15, 6.85], [1.98, 2.36, 9.51], [3.98, 4.27, 9.53], [0.01, 0.23, 9.41], [1.99, 6.12, 9.63], [0.0, 4.28, 12.33], [1.99, 6.17, 12.41], [1.99, 2.16, 12.41], [3.98, 0.04, 12.49], [1.99, 6.25, 15.16], [3.98, 0.12, 15.24], [3.98, 4.13, 15.24], [1.99, 2.01, 15.32], [0.0, 0.21, 17.98], [1.99, 2.1, 18.06], [1.99, 6.1, 18.06], [3.98, 3.98, 18.14], [1.99, 2.18, 20.8], [3.98, 4.07, 20.88], [3.98, 0.06, 20.88], [1.99, 5.96, 20.96], [0.0, 4.07, 23.59], [1.99, 5.95, 24.0], [1.99, 1.69, 23.42], [3.97, 7.86, 24.01], [1.98, 5.77, 26.68], [3.97, 7.63, 27.08], [3.97, 2.21, 25.42], [1.98, 1.67, 26.94], [3.97, 7.98, 49.65], [1.98, 7.68, 48.39], [1.98, 1.67, 47.08], [3.97, 1.69, 45.76], [3.97, 7.7, 44.46], [1.98, 7.7, 43.14], [1.98, 1.69, 41.83], [3.97, 1.69, 40.52], [3.97, 7.7, 39.21], [1.98, 7.7, 37.89], [1.98, 1.69, 36.59], [3.97, 1.69, 35.27], [3.97, 7.7, 33.97], [1.98, 7.71, 32.66], [1.99, 1.68, 31.33], [3.97, 1.75, 29.98], [3.97, 7.66, 28.77], [3.98, 7.32, 50.98], [3.97, 1.41, 49.95], [3.97, 3.97, 49.65], [1.98, 3.67, 48.39], [1.98, 5.68, 47.08], [3.97, 5.7, 45.76], [3.97, 3.69, 44.46], [1.98, 3.69, 43.14], [1.98, 5.7, 41.83], [3.97, 5.7, 40.52], [3.97, 3.69, 39.21], [1.98, 3.69, 37.89], [1.98, 5.7, 36.59], [3.97, 5.7, 35.27], [3.97, 3.69, 33.97], [1.98, 3.69, 32.64], [1.98, 5.71, 31.37], [3.97, 5.64, 30.05], [3.97, 3.75, 28.64], [3.98, 3.31, 50.98], [3.97, 5.42, 49.95]], "relaxed_positions_A": [[0.0, 0.51, 6.62], [1.99, 2.2, 6.97], [2.0, 6.34, 6.81], [3.97, 4.15, 6.85], [1.98, 2.36, 9.51], [3.98, 4.27, 9.53], [0.01, 0.23, 9.41], [1.99, 6.12, 9.63], [0.0, 4.28, 12.33], [1.99, 6.17, 12.41], [1.99, 2.16, 12.41], [3.98, 0.04, 12.49], [1.99, 6.25, 15.16], [3.98, 0.12, 15.24], [3.98, 4.13, 15.24], [1.99, 2.01, 15.32], [0.0, 0.21, 17.98], [1.99, 2.1, 18.06], [1.99, 6.1, 18.06], [3.98, 3.98, 18.14], [1.99, 2.18, 20.8], [3.98, 4.07, 20.88], [3.98, 0.06, 20.88], [1.99, 5.96, 20.96], [-0.0, 4.07, 23.59], [1.99, 5.96, 23.94], [1.99, 1.69, 23.4], [3.97, 7.88, 23.97], [1.99, 5.79, 26.63], [3.97, 7.62, 26.98], [3.97, 2.22, 25.39], [1.99, 1.65, 26.89], [3.97, 7.98, 49.71], [1.99, 7.69, 48.45], [1.99, 1.68, 47.14], [3.97, 1.7, 45.82], [3.97, 7.71, 44.52], [1.98, 7.71, 43.2], [1.98, 1.69, 41.9], [3.97, 1.69, 40.58], [3.97, 7.71, 39.27], [1.98, 7.71, 37.96], [1.98, 1.69, 36.65], [3.97, 1.69, 35.33], [3.97, 7.71, 34.03], [1.98, 7.71, 32.7], [1.98, 1.69, 31.36], [3.97, 1.72, 29.99], [3.97, 7.66, 28.68], [3.98, 7.33, 51.04], [3.97, 1.42, 50.01], [3.97, 3.98, 49.71], [1.99, 3.68, 48.45], [1.99, 5.68, 47.14], [3.97, 5.7, 45.82], [3.97, 3.7, 44.52], [1.98, 3.7, 43.2], [1.98, 5.7, 41.9], [3.97, 5.7, 40.58], [3.97, 3.7, 39.27], [1.98, 3.7, 37.96], [1.98, 5.7, 36.65], [3.97, 5.7, 35.33], [3.97, 3.7, 34.03], [1.98, 3.69, 32.7], [1.98, 5.71, 31.4], [3.97, 5.68, 30.05], [3.97, 3.74, 28.68], [3.98, 3.32, 51.04], [3.97, 5.43, 50.01]], "largest_force_eV_per_A": 0.028}, "notes_on_the_results": {"warnings": ["Alone, the slab of Si has states deep in its gap, as a face that isn't fully reconstructed does. Its bare levels, the dipole and the work may therefore be far from a real surface's, and so may the line-up where the crystals hardly bond.", "The joined cell has next to no gap in r²SCAN, so the offsets depend on how the states there are filled.", "The joined cell has rearranged, moving an atom of F in Ba₂NF by 2.1 Å, and another search could end elsewhere."]}, "run_times": ["structure search with the learned potential PET-MAD and D3 (70 atoms): 225 s on 16 vCPUs (AMD EPYC).", "r²SCAN+rVV10 potentials and edges of a bulk crystal in our DFT code, 2 runs (2 to 4 atoms): 5 s each on 16 vCPUs (AMD EPYC, Intel Xeon).", "HSE06 band edges of a bulk crystal in our DFT code, 2 runs (2 to 4 atoms): 5 to 6 s each on 16 vCPUs (AMD EPYC, Intel Xeon).", "r²SCAN+rVV10 relaxation of a slab in our DFT code, 3 runs (32 to 70 atoms): 25 to 165 s each on 16 vCPUs (AMD EPYC).", "r²SCAN+rVV10 single point of a slab in our DFT code, 3 runs (32 to 70 atoms): 18 to 74 s each on 16 vCPUs (AMD EPYC, Intel Xeon)."]}